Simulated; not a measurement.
{"material": "Pnma LaInO₃(001) on R-3m CuAlO₂(01-12)", "family": "junctions of semiconductors and insulators", "design": {"substrate": "CuAlO2", "film": "LaInO3", "fit": 1}, "method": "One abrupt interface between two stoichiometric slabs in vacuum, at 0 K, with the film strained to the substrate. Indices are on the axes of each space group's standard setting. Each crystal was relaxed beforehand in r²SCAN+rVV10 in VASP. The learned potential PET-MAD ranked its faces and endings, and with D3 chose the arrangement, and but for magnetic metals and some other magnets set the film's thinning and inner displacements and each slab's far face, which DFT holds as they are. r²SCAN+rVV10 in our DFT code (PAW, 480 eV, dipole correction) relaxed up to 6 Å on each side of the interface, and the same atoms of each slab alone, for up to three pairs of endings. The values are those of the pair with the highest work of separation less the cost of its two cuts, which is the potential's less what the bare slabs gain in DFT. Band edges are those of the unstrained bulk crystals in HSE06, plus any spin–orbit shift from r²SCAN in VASP, lined up by the atoms' potentials in each slab's middle, and followed to the interface along any field there.", "check_against_measurements": {"summary": "The valence offsets were compared with published measurements on 103 pairs, whatever face was measured, and the conduction offsets on 40, many of them derived from measured gaps. They were 0.91 and 0.93 eV off (root mean square). Half of the valence offsets were within 0.38 eV, but 19 missed by over 1 eV, and the worst by 3.9 eV. Sorted afterwards, those with a face that is said to be made neutral by a partly filled plane, or with a warning of a field, did no better than predicting no change, and those with a gap of over 6 eV were about 1.2 eV off. The work and the dipole are unchecked. About a fifth of the library was added after this comparison: most of its magnets, ordered alloys and semimetals, every crystal of over 24 atoms, and those with Pr, Nd or a noble gas.", "properties": {"valence offset": {"bar": "missed, with a mean error in a change of 0.92 eV, against a bar of 0.35 and 1.76 for predicting no change", "least_change_taken_as_resolved": "0.95 eV"}, "conduction offset": {"bar": "missed, with a mean error in a change of 0.70 eV, against a bar of 0.35 and 1.42 for predicting no change", "least_change_taken_as_resolved": "0.95 eV"}}}, "known_limit": "Our DFT code often warns that a k-mesh, which is shifted off Γ, lacks the crystal's symmetry. For 107 bulk crystals with that warning, the HSE06 gaps were within 0.1 eV of VASP's. Its effect on the slabs is untested.", "warnings": ["Nothing tests how far the two crystals would react in time, or whether this interface could be grown. Other faces, endings or oxygen contents can give very different values."], "substrate": {"formula": "CuAlO2", "space_group": "R-3m", "lattice_lengths_A": [2.834, 2.834, 16.945], "face": "(01-12)", "cells_in_the_ending": 1, "outer_planes_before_relaxing": "O, CuAl at 0.5 Å, O at 1.0 Å, O at 2.4 Å", "on_the_relaxed_bare_face": "each element's outermost atom lies at a depth of 0.0 Å for O, 0.5 Å for Cu and 0.6 Å for Al", "hse06_gap_eV": 3.5, "r2scan_rvv10_gap_without_spin_orbit_coupling_eV": 2.24, "spin_orbit_coupling_included": true, "bare_ionisation_energy_eV": 5.93, "bare_electron_affinity_eV": 2.43}, "film": {"formula": "LaInO3", "space_group": "Pnma", "lattice_lengths_A": [5.941, 8.227, 5.723], "face": "(001)", "cells_in_the_ending": 1, "outer_planes_before_relaxing": "O₂, O at 0.5 Å, La₂In₂ at 1.1 Å, O at 1.8 Å", "on_the_relaxed_bare_face": "each element's outermost atom lies at a depth of 0.0 Å for O, 0.7 Å for La and 0.9 Å for In", "note": "The lattice lengths are the unstrained crystal's, and the bare levels the strained film's.", "hse06_gap_eV": 4.35, "r2scan_rvv10_gap_without_spin_orbit_coupling_eV": 3.51, "spin_orbit_coupling_included": true, "bare_ionisation_energy_eV": 6.42, "bare_electron_affinity_eV": 2.07}, "fit": "1 cell of LaInO₃(001) on 3 of CuAlO₂(01-12), with [100] along [01-1-1], in 50.0 Å² and 166 atoms; the film is strained by +3.4% and −1.0% in the plane and −1.1% along its normal", "values": {"valence_offset_eV": -1.7, "conduction_offset_eV": -0.85, "work_of_separation_J_per_m2": 1.69, "shortest_distance_across_A": 1.84, "interface_dipole_eV": -1.21, "alignment": "staggered (type II), with the lower conduction edge in LaInO₃ and the higher valence edge in CuAlO₂"}, "standard_errors": {}, "definitions": {"valence_offset_eV": "The film's valence edge less the substrate's.", "conduction_offset_eV": "The film's conduction edge less the substrate's.", "work_of_separation_J_per_m2": "The energy to part the interface into two relaxed slabs, with the film still strained.", "shortest_distance_across_A": "The shortest distance between an atom of the substrate and one of the film.", "interface_dipole_eV": "How far joining raises the film's levels against the substrate's, from where a common vacuum level puts them."}, "search": ["the learned potential PET-MAD, with D3's dispersion, relaxed 32 placings, and has a work of separation of 1.70 J/m² for this one", "CuAlO₂ ends, before relaxing and in one cell of its face, in O, CuAl at 0.5 Å, O at 1.0 Å, O at 2.4 Å", "LaInO₃ ends, before relaxing and in one cell of its face, in O₂, O at 0.5 Å, La₂In₂ at 1.1 Å, O at 1.8 Å"], "other_endings": [], "bonding": "shortest distance across 1.84 Å (O–Al, the film's atom first); contacts within 1.17 times their covalent radii and 0.7 Å of both atoms' shortest: O–Al 4.0 per nm² at 1.84 Å, La–O 6.0 per nm² at 2.48–2.70 Å, La–Al 2.0 per nm² at 3.06 Å, In–Cu 4.0 per nm² at 3.15–3.16 Å", "structure": {"cell_A": [[0.0, 5.881, 0.0], [-8.503, 0.0, 0.0], [0.0, 0.0, 51.2]], "symbols": "O Cu Al O O Cu Al O O Cu Al O O Cu Al O O Cu Al O O Cu Al O O Cu Al O O Cu Al O O Cu Al O O Cu Al O O Cu Al O O Cu Al O O Cu Al O O Cu Al O O Cu Al O O Cu Al O O Cu Al O O Cu Al O O Cu Al O O Cu Al O O Cu Al O O Cu Al O O Cu Al O O Cu Al O O O O La In In La O O O O O O La In In La O O O O O O La In In La O O O O O O La In In La O O O O O O La In In La O O O O O O La In In La O O O O O O La In In La O O O", "substrate_atoms": 96, "positions_from_the_learned_potential_A": [[-4.25, 2.82, 6.73], [-4.25, 1.03, 7.22], [-5.67, 3.79, 7.3], [-4.25, 5.09, 7.64], [-5.67, 3.54, 9.13], [-5.67, 1.75, 9.6], [-4.25, 4.71, 9.57], [-5.67, 5.85, 10.08], [-4.25, 4.25, 11.43], [-4.25, 2.47, 11.94], [-5.67, 5.41, 11.94], [-4.25, 0.68, 12.46], [-5.67, 4.94, 13.78], [-5.67, 3.15, 14.3], [-4.25, 0.21, 14.3], [-5.67, 1.36, 14.82], [-4.25, 5.62, 16.14], [-4.25, 3.83, 16.65], [-5.67, 0.89, 16.65], [-4.25, 2.04, 17.17], [-5.67, 0.42, 18.49], [-5.67, 4.51, 19.01], [-4.25, 1.57, 19.01], [-5.67, 2.73, 19.54], [-4.26, 1.11, 20.87], [-4.26, 5.21, 21.4], [-5.67, 2.29, 21.44], [-4.24, 3.43, 21.92], [-5.67, 1.83, 23.29], [-5.67, 0.03, 23.72], [-4.21, 2.99, 23.87], [-5.67, 4.15, 24.25], [-1.42, 2.82, 6.73], [-1.42, 1.03, 7.22], [-2.83, 3.79, 7.3], [-1.42, 5.09, 7.64], [-2.84, 3.54, 9.13], [-2.83, 1.75, 9.6], [-1.42, 4.71, 9.57], [-2.83, 5.85, 10.08], [-1.42, 4.25, 11.43], [-1.42, 2.47, 11.94], [-2.83, 5.41, 11.94], [-1.42, 0.68, 12.46], [-2.83, 4.94, 13.78], [-2.83, 3.15, 14.3], [-1.42, 0.21, 14.3], [-2.83, 1.36, 14.82], [-1.42, 5.62, 16.14], [-1.42, 3.83, 16.65], [-2.83, 0.89, 16.65], [-1.42, 2.04, 17.17], [-2.83, 0.42, 18.49], [-2.83, 4.51, 19.01], [-1.42, 1.57, 19.01], [-2.85, 2.73, 19.51], [-1.42, 1.14, 20.84], [-1.42, 5.25, 21.28], [-2.87, 2.27, 21.35], [-1.42, 3.46, 21.71], [-2.78, 1.86, 23.22], [-2.75, 0.05, 23.69], [-1.42, 3.15, 23.46], [-2.73, 4.16, 24.23], [-7.09, 2.82, 6.73], [-7.09, 1.03, 7.22], [-0.0, 3.79, 7.3], [-7.09, 5.09, 7.64], [-0.0, 3.54, 9.13], [-8.5, 1.75, 9.6], [-7.09, 4.71, 9.57], [-0.0, 5.85, 10.08], [-7.09, 4.25, 11.43], [-7.09, 2.47, 11.94], [0.0, 5.41, 11.94], [-7.09, 0.68, 12.46], [-8.5, 4.94, 13.78], [0.0, 3.15, 14.3], [-7.09, 0.21, 14.3], [0.0, 1.36, 14.82], [-7.09, 5.62, 16.14], [-7.09, 3.83, 16.65], [-8.5, 0.89, 16.65], [-7.09, 2.04, 17.17], [0.0, 0.42, 18.49], [0.0, 4.51, 19.01], [-7.09, 1.57, 19.01], [-8.49, 2.73, 19.51], [-7.08, 1.11, 20.87], [-7.07, 5.21, 21.4], [-8.47, 2.28, 21.35], [-7.1, 3.43, 21.92], [-0.06, 1.86, 23.22], [-0.08, 0.05, 23.69], [-7.13, 2.99, 23.87], [-0.11, 4.16, 24.23], [-7.99, 4.68, 44.47], [-3.35, 4.68, 44.46], [-5.67, 0.52, 43.88], [-1.41, 3.63, 43.71], [-3.55, 0.66, 43.54], [-7.79, 0.66, 43.54], [-5.67, 4.04, 43.69], [-1.42, 1.11, 43.26], [-7.32, 2.52, 42.58], [-4.03, 2.52, 42.58], [-7.42, 5.54, 41.71], [-3.93, 5.53, 41.7], [-1.42, 3.97, 41.44], [-5.67, 1.06, 40.94], [-3.55, 3.66, 40.8], [-7.79, 3.66, 40.8], [-1.41, 0.42, 40.67], [-5.67, 3.42, 40.18], [-8.36, 1.94, 39.66], [-2.98, 1.94, 39.66], [-8.33, 4.86, 39.08], [-3.02, 4.84, 39.07], [-5.66, 0.49, 38.59], [-1.42, 3.36, 38.07], [-3.54, 0.74, 37.96], [-7.79, 0.74, 37.96], [-5.66, 4.0, 37.86], [-1.42, 0.99, 37.33], [-7.26, 2.5, 36.85], [-4.07, 2.52, 36.85], [-7.26, 5.44, 36.24], [-4.06, 5.46, 36.23], [-1.42, 3.93, 35.76], [-5.66, 1.06, 35.23], [-3.54, 3.68, 35.13], [-7.8, 3.68, 35.13], [-1.42, 0.42, 35.02], [-5.66, 3.43, 34.5], [-8.33, 1.92, 34.01], [-3.02, 1.91, 34.02], [-8.33, 4.86, 33.42], [-3.02, 4.84, 33.41], [-5.66, 0.49, 32.93], [-1.42, 3.36, 32.41], [-3.54, 0.74, 32.3], [-7.79, 0.74, 32.3], [-5.66, 4.0, 32.2], [-1.42, 0.99, 31.67], [-7.26, 2.5, 31.19], [-4.07, 2.52, 31.19], [-7.28, 5.44, 30.58], [-4.05, 5.44, 30.58], [-1.42, 3.96, 30.03], [-5.67, 1.07, 29.59], [-3.53, 3.69, 29.48], [-7.81, 3.69, 29.48], [-1.42, 0.49, 29.33], [-5.67, 3.44, 28.99], [-8.14, 1.83, 28.49], [-3.21, 1.82, 28.5], [-8.23, 4.78, 27.6], [-3.11, 4.78, 27.6], [-5.67, 0.37, 27.19], [-1.41, 3.5, 26.5], [-3.55, 0.78, 26.67], [-7.79, 0.78, 26.67], [-5.67, 3.85, 26.71], [-1.42, 1.1, 26.33], [-7.31, 2.48, 25.63], [-4.04, 2.47, 25.63]], "relaxed_positions_A": [[-4.25, 2.82, 6.73], [-4.25, 1.03, 7.22], [-5.67, 3.79, 7.3], [-4.25, 5.09, 7.64], [-5.67, 3.54, 9.13], [-5.67, 1.75, 9.6], [-4.25, 4.71, 9.57], [-5.67, 5.85, 10.08], [-4.25, 4.25, 11.43], [-4.25, 2.47, 11.94], [-5.67, 5.41, 11.94], [-4.25, 0.68, 12.46], [-5.67, 4.94, 13.78], [-5.67, 3.15, 14.3], [-4.25, 0.21, 14.3], [-5.67, 1.36, 14.82], [-4.25, 5.62, 16.14], [-4.25, 3.83, 16.65], [-5.67, 0.89, 16.65], [-4.25, 2.04, 17.17], [-5.67, 0.42, 18.49], [-5.67, 4.51, 19.01], [-4.25, 1.57, 19.01], [-5.67, 2.73, 19.55], [-4.26, 1.11, 20.87], [-4.26, 5.2, 21.39], [-5.67, 2.28, 21.43], [-4.24, 3.42, 21.92], [-5.67, 1.82, 23.29], [-5.67, 0.02, 23.71], [-4.21, 2.98, 23.87], [-5.67, 4.14, 24.25], [-1.42, 2.82, 6.73], [-1.42, 1.03, 7.22], [-2.83, 3.79, 7.3], [-1.42, 5.09, 7.64], [-2.84, 3.54, 9.13], [-2.83, 1.75, 9.6], [-1.42, 4.71, 9.57], [-2.83, 5.85, 10.08], [-1.42, 4.25, 11.43], [-1.42, 2.47, 11.94], [-2.83, 5.41, 11.94], [-1.42, 0.68, 12.46], [-2.83, 4.94, 13.78], [-2.83, 3.15, 14.3], [-1.42, 0.21, 14.3], [-2.83, 1.36, 14.82], [-1.42, 5.62, 16.14], [-1.42, 3.83, 16.65], [-2.83, 0.89, 16.65], [-1.42, 2.04, 17.17], [-2.83, 0.42, 18.49], [-2.83, 4.51, 19.01], [-1.42, 1.57, 19.01], [-2.85, 2.73, 19.51], [-1.42, 1.13, 20.84], [-1.42, 5.24, 21.27], [-2.87, 2.26, 21.35], [-1.42, 3.45, 21.72], [-2.78, 1.85, 23.22], [-2.77, 0.04, 23.69], [-1.42, 3.14, 23.46], [-2.73, 4.15, 24.23], [-7.09, 2.82, 6.73], [-7.09, 1.03, 7.22], [-0.0, 3.79, 7.3], [-7.09, 5.09, 7.64], [-0.0, 3.54, 9.13], [-8.5, 1.75, 9.6], [-7.09, 4.71, 9.57], [-0.0, 5.85, 10.08], [-7.09, 4.25, 11.43], [-7.09, 2.47, 11.94], [0.0, 5.41, 11.94], [-7.09, 0.68, 12.46], [-8.5, 4.94, 13.78], [0.0, 3.15, 14.3], [-7.09, 0.21, 14.3], [0.0, 1.36, 14.82], [-7.09, 5.62, 16.14], [-7.09, 3.83, 16.65], [-8.5, 0.89, 16.65], [-7.09, 2.04, 17.17], [0.0, 0.42, 18.49], [0.0, 4.51, 19.01], [-7.09, 1.57, 19.01], [-8.49, 2.73, 19.51], [-7.08, 1.11, 20.87], [-7.08, 5.2, 21.39], [-8.47, 2.27, 21.35], [-7.1, 3.42, 21.92], [-0.06, 1.85, 23.22], [-0.07, 0.04, 23.69], [-7.13, 2.98, 23.87], [-0.11, 4.15, 24.23], [-7.99, 4.67, 44.47], [-3.35, 4.67, 44.46], [-5.67, 0.51, 43.89], [-1.41, 3.63, 43.71], [-3.55, 0.65, 43.54], [-7.79, 0.65, 43.55], [-5.67, 4.04, 43.7], [-1.42, 1.11, 43.26], [-7.32, 2.51, 42.59], [-4.03, 2.51, 42.58], [-7.41, 5.53, 41.71], [-3.92, 5.53, 41.71], [-1.42, 3.97, 41.45], [-5.67, 1.06, 40.95], [-3.55, 3.66, 40.81], [-7.79, 3.66, 40.8], [-1.41, 0.41, 40.67], [-5.67, 3.41, 40.19], [-8.36, 1.94, 39.66], [-2.97, 1.94, 39.67], [-8.33, 4.86, 39.08], [-3.02, 4.84, 39.07], [-5.66, 0.48, 38.6], [-1.42, 3.36, 38.07], [-3.54, 0.74, 37.96], [-7.79, 0.73, 37.97], [-5.66, 3.99, 37.86], [-1.42, 0.99, 37.33], [-7.26, 2.5, 36.85], [-4.07, 2.51, 36.86], [-7.26, 5.44, 36.25], [-4.06, 5.45, 36.24], [-1.42, 3.92, 35.77], [-5.66, 1.05, 35.24], [-3.54, 3.68, 35.14], [-7.79, 3.67, 35.14], [-1.42, 0.42, 35.03], [-5.66, 3.43, 34.5], [-8.32, 1.91, 34.02], [-3.02, 1.9, 34.03], [-8.33, 4.86, 33.42], [-3.02, 4.84, 33.41], [-5.66, 0.48, 32.94], [-1.42, 3.36, 32.41], [-3.54, 0.74, 32.3], [-7.79, 0.73, 32.31], [-5.66, 3.99, 32.2], [-1.42, 0.99, 31.67], [-7.26, 2.5, 31.19], [-4.07, 2.51, 31.2], [-7.28, 5.43, 30.59], [-4.05, 5.44, 30.59], [-1.42, 3.95, 30.04], [-5.67, 1.05, 29.59], [-3.52, 3.68, 29.48], [-7.81, 3.68, 29.48], [-1.42, 0.5, 29.34], [-5.67, 3.44, 28.99], [-8.13, 1.82, 28.49], [-3.21, 1.82, 28.5], [-8.25, 4.79, 27.61], [-3.09, 4.79, 27.61], [-5.67, 0.37, 27.19], [-1.41, 3.51, 26.5], [-3.55, 0.78, 26.66], [-7.79, 0.78, 26.66], [-5.67, 3.84, 26.71], [-1.42, 1.13, 26.33], [-7.29, 2.48, 25.63], [-4.05, 2.48, 25.63]], "largest_force_eV_per_A": 0.077}, "run_times": ["structure search with the learned potential PET-MAD and D3 (166 atoms): 264 s on 16 vCPUs (AMD EPYC).", "r²SCAN+rVV10 potentials and edges of a bulk crystal in our DFT code, 2 runs (4 to 20 atoms): 5 to 13 s each on 16 vCPUs (AMD EPYC).", "HSE06 band edges of a bulk crystal in our DFT code (4 atoms): 6 s on 16 vCPUs (AMD EPYC).", "HSE06 band edges of a bulk crystal in our DFT code (20 atoms): 16 s on 60 vCPUs (AMD EPYC).", "r²SCAN+rVV10 relaxation of a slab in our DFT code, 3 runs (70 to 166 atoms): 46 to 554 s each on 16 vCPUs (AMD EPYC).", "r²SCAN+rVV10 single point of a slab in our DFT code, 3 runs (70 to 166 atoms): 53 to 303 s each on 16 vCPUs (AMD EPYC, Intel Xeon)."]}